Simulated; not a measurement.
{"material": "Cu3Al", "structure_type": "space group Fm-3m", "space_group": "Fm-3m (225)", "method": "Plane-wave PAW DFT, on a perfect, fully ordered crystal. r²SCAN, PBEsol and RPBE each relaxed it at 0 K within its space group, and searched its primitive cell for a lower electronic or magnetic state. Each keeps its own lattice. The main method is r²SCAN, whose lattice and moments any further method takes, with no such search. Spin–orbit coupling is left out unless it's named. The values are thermal means at 295 K over the interpolated bands' Fermi surface, of both spins. ρλ is the resistivity times the mean free path if every state has the same path, and at equal specularity and reflection a lower one usually means that walls and grain boundaries cost less. Its mean is that of the mean conductivity. The ballistic conductance is per area of the named plane. Sheets are counted in the double-zone scheme where the space group sticks bands together. A separate HSE06 run did search for a lower state, and the doubts give its result. These values have no lab check of their own.", "conventional_cell_by_method": {"r²SCAN": {"a_A": 5.7813}, "PBEsol": {"a_A": 5.7674}, "RPBE": {"a_A": 5.9156}}, "primitive_cell_in_r²SCAN": {"vectors_A": [[0.0, 2.8906, 2.8906], [2.8906, 0.0, 2.8906], [2.8906, 2.8906, 0.0]], "fractional_sites": [["Cu", 0.0, 0.0, 0.0], ["Cu", 0.25, 0.25, 0.25], ["Cu", 0.75, 0.75, 0.75], ["Al", 0.5, 0.5, 0.5]]}, "doubts": ["Some of these results are doubtful; see the notes after them."], "by_method": {"r²SCAN": {"rho_lambda_1e-16_ohm_m2": 7.17, "ballistic_conductance_1e15_S_m2": {"(001)": 1.03, "(110)": 1.02, "(111)": 1.08, "mean over all planes": 1.05}, "area_of_both_spins_per_A2": 42.6, "mean_speed_1e5_m_s": 12.5, "states_per_eV_and_atom": 0.256}, "PBEsol": {"rho_lambda_1e-16_ohm_m2": 7.12, "ballistic_conductance_1e15_S_m2": {"(001)": 1.05, "(110)": 1.03, "(111)": 1.09, "mean over all planes": 1.05}, "area_of_both_spins_per_A2": 43.0, "mean_speed_1e5_m_s": 12.1, "states_per_eV_and_atom": 0.266}, "RPBE": {"rho_lambda_1e-16_ohm_m2": 7.38, "ballistic_conductance_1e15_S_m2": {"(001)": 1.01, "(110)": 0.991, "(111)": 1.05, "mean over all planes": 1.02}, "area_of_both_spins_per_A2": 41.4, "mean_speed_1e5_m_s": 11.9, "states_per_eV_and_atom": 0.28}, "r²SCAN with spin–orbit coupling": {"rho_lambda_1e-16_ohm_m2": 7.17, "ballistic_conductance_1e15_S_m2": {"(001)": 1.03, "(110)": 1.02, "(111)": 1.08, "mean over all planes": 1.05}, "area_of_both_spins_per_A2": 42.6, "mean_speed_1e5_m_s": 12.5, "states_per_eV_and_atom": 0.256}, "LAK": {"rho_lambda_1e-16_ohm_m2": 7.19, "ballistic_conductance_1e15_S_m2": {"(001)": 1.03, "(110)": 1.02, "(111)": 1.08, "mean over all planes": 1.04}, "area_of_both_spins_per_A2": 42.5, "mean_speed_1e5_m_s": 12.4, "states_per_eV_and_atom": 0.257}, "TASK": {"rho_lambda_1e-16_ohm_m2": 7.22, "ballistic_conductance_1e15_S_m2": {"(001)": 1.02, "(110)": 1.01, "(111)": 1.07, "mean over all planes": 1.04}, "area_of_both_spins_per_A2": 42.3, "mean_speed_1e5_m_s": 13.2, "states_per_eV_and_atom": 0.24}, "HSE06": {"rho_lambda_1e-16_ohm_m2": 7.11, "ballistic_conductance_1e15_S_m2": {"(001)": 1.04, "(110)": 1.03, "(111)": 1.09, "mean over all planes": 1.05}, "area_of_both_spins_per_A2": 43.0, "mean_speed_1e5_m_s": 15.1, "states_per_eV_and_atom": 0.215}}, "mean_rho_lambda": {"range_across_methods_as_percent_of_their_mean": 3.7, "over_copper's_in_the_same_functional": {"r²SCAN": 1.09, "PBEsol": 1.09, "RPBE": 1.07, "r²SCAN with spin–orbit coupling": 1.09, "LAK": 1.09, "TASK": 1.1, "HSE06": 1.08}}, "sheets_in_r²SCAN_at_0_K_with_at_least_1_percent_of_the_area": [{"copies": 1, "form": "open", "percent_of_the_area": 43.0, "mean_speed_1e5_m_s": 12.5}, {"copies": 1, "form": "open", "percent_of_the_area": 42.0, "mean_speed_1e5_m_s": 12.6}, {"copies": 1, "form": "closed, around holes", "percent_of_the_area": 15.0, "mean_speed_1e5_m_s": 12.4}], "percent_of_the_projected_states_within_0.1_eV_of_the_Fermi_level_in_r²SCAN": {"Cu s": 12, "Cu p": 13, "Cu d": 31, "Al s": 6, "Al p": 38}, "notes_on_the_results": {"doubts": ["In r²SCAN the program warned that its phonons hadn't converged with their meshes.", "Its lattice has imaginary harmonic phonons at 295 K in PBEsol and RPBE, of up to 3.7i meV. Whether the real crystal keeps this structure wasn't calculated.", "In HSE06 the program warned of a possible lower state, with a gap or unpaired spins, though true metals can get that warning too. A search of the primitive cell found none."]}, "run_times": ["r²SCAN relaxation of the crystal, with a search for lower electronic states, in the DFT code (4 atoms): 15 s on 32 vCPUs (AMD EPYC).", "PBEsol relaxation of the crystal, with a search for lower electronic states, in the DFT code (4 atoms): 11 s on 32 vCPUs (AMD EPYC).", "RPBE relaxation of the crystal, with a search for lower electronic states, in the DFT code (4 atoms): 17 s on 32 vCPUs (Intel Xeon).", "r²SCAN Fermi surface, in the DFT code (4 atoms): 8 s on 16 vCPUs (AMD EPYC).", "PBEsol Fermi surface, in the DFT code (4 atoms): 9 s on 16 vCPUs (Intel Xeon 6975P-C).", "RPBE Fermi surface, in the DFT code (4 atoms): 7 s on 16 vCPUs (Intel Xeon 6975P-C).", "r²SCAN with spin–orbit coupling Fermi surface, in the DFT code (4 atoms): 16 s on 16 vCPUs (Intel Xeon 6975P-C).", "LAK Fermi surface, in the DFT code (4 atoms): 7 s on 16 vCPUs (AMD EPYC).", "TASK Fermi surface, in the DFT code (4 atoms): 15 s on 16 vCPUs (Intel Xeon).", "HSE06 Fermi surface, in the DFT code (4 atoms): 21 s on 16 vCPUs (Intel Xeon 6975P-C).", "HSE06 Fermi surface after a search for lower electronic states, in the DFT code (4 atoms): 163 s on 16 vCPUs (Intel Xeon)."]}